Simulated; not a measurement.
{"title": "Diffusion of Li through TaC, as an interstitial", "series": ["Guests in TaC, between the sites", "Li in conducting carbides, between the sites"], "method": "Plane-wave PAW DFT in our DFT code, in a neutral periodic cell of the ideal crystal, of fixed size, at 0 K, with no zero-point energy or spin–orbit coupling. The learned potential PET-OMat-S 1.0 proposed starting structures, and gives none of the values. r²SCAN relaxed them with quicker settings: a 2×2×2 k-mesh, a smearing of 0.2 eV, coarser grids, larger cores for a host's late metals, and plane waves that fade out around 390 eV. r²SCAN's energies are single points at those structures, on a 5×5×5 mesh (interpolated from a coarser one) with that cutoff at 390 eV and a search for lower electronic and magnetic states, and are extrapolated from a smearing of 0.1 eV to none. PBEsol, RPBE and optB86b-vdW gave single points on the coarse mesh, with spin only where r²SCAN has moments and with those structures stretched to each one's own lattice, and take r²SCAN's correction for the mesh. Tantalum has 13 valence electrons.", "search": "The potential found 4 forms and tried 15 paths between them. r²SCAN then made 8 relaxations, screened the saddles that could matter by single points, and made 1 climbing-image elastic band, from bent starts. No saddle's vibrations were calculated. The search lets the guest push out a host atom that stays near, but adds no other defect to the ideal crystal. This is diffusion through the perfect lattice, while in a real film grain boundaries are often much faster.", "definitions": "The migration barrier is the highest saddle of the lowest path found on which the guest can travel without end, over the defect's lowest form. The highest saddle over the guest's own element is the solution energy plus the barrier. The guest comes from body-centred cubic Li. The host's formation energy takes its carbon from diamond. A relaxation volume is by how much the defect would swell a free crystal, and directions are on the conventional cell's three axes.", "known_errors": "Interstitials' barriers in compounds haven't been checked against measurements. In tests, a final mesh 1.6 times as dense moved 9 barriers by 0.01 eV on average (0.4% of their size, and 0.03 eV at most), and 21 vacancies' formation energies by 0.03 eV on average (1.4% of their size, and 0.13 eV at most). Cells of twice the size moved 14 barriers by 0.09 eV on average (3.0% of their size, and 0.39 eV at most), and 12 vacancies' formation energies by 0.07 eV on average (2.3% of their size, and 0.29 eV at most). VASP in our DFT code's place moved 7 barriers by 0.01 eV on average (0.3% of their size, and 0.02 eV at most), and 4 vacancies' formation energies by 0.01 eV on average (0.3% of their size, and 0.02 eV at most). The search can miss a lower path or form. Of 53 routes that a test searched again, twice as hard and with other potentials, 4 ended with a saddle or a resting form over 0.1 eV lower, and 2 with one that much higher, by up to 23% of the barrier. ", "host": {"name": "TaC", "structure": "rock salt", "space_group": "Fm-3m (225)", "r²SCAN lattice constants, Å": [4.462, 4.462, 4.462], "r²SCAN bulk modulus, GPa": 336, "supercell": "128 sites, at least 12.62 Å from their images", "formation energy, eV per atom": {"r²SCAN": -0.74, "PBEsol": -0.68, "RPBE": -0.65, "optB86b-vdW": -0.7}, "r²SCAN mean Bader charges, e": {"Ta": 2.01, "C": -2.01}, "r²SCAN chemical potentials, in eV from the pure elements'": {"Ta-rich (where C vacancies cost nothing)": {"Ta": -0.85, "C": -0.63}, "C-rich": {"Ta": -1.48, "C": 0.0}}}, "values": {"migration barrier, eV": {"r²SCAN": 1.84, "PBEsol": 1.94, "RPBE": 1.79, "optB86b-vdW": 1.88}, "solution energy, eV": {"r²SCAN": 4.44, "PBEsol": 4.45, "RPBE": 4.48, "optB86b-vdW": 4.38}, "highest saddle over the guest's own element, eV": {"r²SCAN": 6.27, "PBEsol": 6.38, "RPBE": 6.27, "optB86b-vdW": 6.26}, "directions": "That barrier is for travel in all three dimensions.", "agreement": "r²SCAN, PBEsol, RPBE and optB86b-vdW put the migration barrier from 1.79 to 1.94 eV, a spread of 8% of r²SCAN's value."}, "rates": {"about": "Each is log₁₀ of a rate in s⁻¹, as ν exp(−E/kT) with that functional's energy. ν is 16 THz, the frequency in a sine-shaped well of the limiting hop's r²SCAN height, length and mass. That leaves out the entropy and the number of equivalent hops, which can add two or more decades, and an error of 0.1 eV is 0.75 decades at 400 °C.", "one interstitial's passages over the highest saddle": {"100 °C": {"r²SCAN": -11.6, "PBEsol": -12.9, "RPBE": -11.0, "optB86b-vdW": -12.2}, "400 °C": {"r²SCAN": -0.6, "PBEsol": -1.3, "RPBE": -0.2, "optB86b-vdW": -0.9}, "800 °C": {"r²SCAN": 4.6, "PBEsol": 4.1, "RPBE": 4.8, "optB86b-vdW": 4.4}}}, "the lowest form, in r²SCAN": {"form": "The guest lies off the sites, 1.93 Å from the nearest.", "guest's nearest atoms' distances, Å": {"C": [1.91, 1.92, 1.92, 1.92], "Ta": [2.19, 2.19, 2.19, 2.19]}, "guest's Bader charge, e": 0.75, "guest's Bader volume, Å³": 1.9, "guest's moment, μB": 0.0, "relaxation volume, Å³": 8.4, "atoms around the guest (x y z from it, Å)": "C -1.10 -1.10 -1.10; C 1.11 1.11 -1.10; C -1.10 1.11 1.11; C 1.11 -1.10 1.11; Ta -1.26 1.27 -1.26; Ta 1.27 -1.26 -1.26; Ta -1.26 -1.26 1.27; Ta 1.26 1.26 1.27"}, "the highest saddle, in r²SCAN": {"on a hop in which": "the guest moves 2.24 Å", "guest's nearest atoms' distances, Å": {"C": [1.74, 1.74], "Ta": [2.02, 2.02]}, "guest's Bader charge, e": 0.76, "guest's Bader volume, Å³": 2.1, "guest's moment, μB": 0.0, "relaxation volume, Å³": 10.9, "atoms around the guest (x y z from it, Å)": "C 1.23 -1.23 0.00; C -1.23 1.23 0.00; Ta 1.43 1.43 0.00; Ta -1.43 -1.43 0.00; C 1.12 1.13 2.19; C -1.13 -1.13 -2.19; C 1.13 1.13 -2.19; C -1.13 -1.13 2.19; Ta 1.13 -1.14 -2.19; Ta 1.13 -1.14 2.19; Ta -1.14 1.14 -2.19; Ta -1.14 1.14 2.19"}, "path": {"about": "Energies here are r²SCAN's with the quicker settings, over form A, which is the lowest with the final ones. These hops can be repeated without end, and each round advances the guest by 2.23 Å along [0 1 0] on average.", "forms": {"A": {"energy, eV": 0.0, "form": "The guest lies off the sites, 1.93 Å from the nearest."}}, "hops": [{"from": "A", "to": "A", "in which": "the guest moves 2.24 Å", "top, eV": 1.83}]}, "run_times": ["r²SCAN relaxation of the perfect supercell, in our DFT code (128 atoms): 65 s on 16 vCPUs (AMD EPYC).", "r²SCAN single points at the full cutoff, on the fine mesh with a search for lower electronic states, and on the coarse mesh, in our DFT code, 3 runs (128 to 129 atoms): 639 to 2,058 s each on 16 vCPUs (AMD EPYC, AMD EPYC 9755, Intel Xeon).", "single points in PBEsol, RPBE, optB86b-vdW, in our DFT code, 2 runs (128 to 129 atoms): 100 to 219 s each on 8 vCPUs (AMD EPYC).", "relaxations of a reference crystal or molecule in each functional, in our DFT code, 8 runs (1 to 8 atoms): 4 to 13 s each on 8 vCPUs (AMD EPYC).", "a search for forms and paths with the learned potential PET-OMat-S 1.0, which only proposes structures (129 atoms): 207 s on 8 vCPUs (AMD EPYC).", "a stretch of the search for the lowest path, which is many r²SCAN relaxations and elastic bands, in our DFT code (129 atoms): 2,411 s on 16 vCPUs (Intel Xeon)."]}